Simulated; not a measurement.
{"formula": "CuSiAsS", "space_group": "R3m", "property": "lattice thermal conductivity", "of": {"temperature_K": 600}, "method": {"name": "the phonons' Boltzmann equation with three-phonon, four-phonon and isotope scattering, and wave-like tunnelling between branches, on forces from r²SCAN", "program": "The DFT code, phono3py 4.13 and FourPhonon 1.3, with our own scripts for the force constants", "known_error": "In our test of r²SCAN near 300 K on 44 crystals that are bonded in three dimensions, it lay typically 13% above single crystals' measured values and 50% above polycrystals', and one in ten was off by a factor of 2."}, "notes": ["The crystal is taken as perfectly ordered, and any mixing of its elements on one kind of site, as in a solid solution, would usually lower the conductivity, and greatly if their masses differ widely.", "The conductivity is a mean over directions, for the perfect lattice as it is at 0 K, whether or not that survives to this temperature.", "The force constants were fitted to the forces in 150 randomly displaced supercells, with Born charges found by perturbation theory with r²SCAN.", "The strongest bonds set the cubic forces' share, which says little of a loosely held atom.", "The carriers' medians are weighted by the heat that each mode carries, and that of the free path needn't be the product of the other two. These medians follow whichever modes still carry the heat, so more scattering can raise them.", "Branches are counted from the lowest at each wavevector.", "The phonons' mesh has 3,249 wavevectors, and a listed mode's share of the heat is that of all its equivalent wavevectors together. The modes nearest Γ also stand for the longer waves that the mesh misses, so their shares, and those of the lowest frequencies, depend on the mesh. The four-phonon rates are sampled at random, so the lifetime and share of a mode that is scattered mostly that way can be far off.", "Tunnelling between branches is in the conductivity, and is left out of the shares of the heat and of the medians.", "The grains' walls are taken to scatter every phonon. The values by axis within one grain have the bulk crystal's tunnelling.", "Wavevectors q are in the reciprocal axes of the conventional cell.", "The remaining notes are on the crystal's structure and ground state.", "r²SCAN puts Cu's and Ag's filled d levels too high, so such a compound's gap is typically 0.6 to 1.1 eV too narrow, and can close."], "values": {"conductivity_W_per_m_K": 6.3, "conductivity_by_axis_W_per_m_K": {"a": 7.1, "b": 7.1, "c": 4.8}, "isotopically_pure_conductivity_W_per_m_K": 6.3, "conductivity_in_100_nm_grains_W_per_m_K": 3.6, "conductivity_by_axis_within_one_100_nm_grain_W_per_m_K": {"a": 4.2, "b": 4.2, "c": 2.3}, "frequency_below_which_heat_is_carried_in_100_nm_grains_cm-1": {"50%": 71, "90%": 145}, "percent_of_heat_by_the_lowest_three_branches_in_100_nm_grains": 67, "lattice_thermal_diffusivity_mm2_per_s": 3.0, "isochoric_heat_capacity_MJ_per_m3_K": 2.1, "heat_carriers": {"median_free_path_nm": 68, "median_speed_km_per_s": 2.9, "median_lifetime_ps": 19, "percent_of_heat_capacity_that_carries_half_the_heat": 0.57}, "frequency_below_which_heat_is_carried_cm-1": {"50%": 47, "90%": 135}, "percent_of_heat_by_frequency_cm-1": {"0 to 20": 16, "20 to 40": 24, "40 to 60": 20, "60 to 80": 14, "80 to 100": 5, "100 to 120": 6, "120 to 140": 8, "140 to 160": 4, "over 160": 3}, "percent_of_heat_by_branch": {"1": 29, "2": 30, "3": 21, "4": 10, "5": 7, "6": 0, "7 to 12": 2}, "modes_that_carry_the_most_heat": [{"branch": 2, "at": "q = (1/19, 0, 0)", "equivalent_wavevectors": 6, "frequency_cm-1": 17, "speed_km_per_s": 3.2, "lifetime_ps": 230, "percent_of_heat": 6.5}, {"branch": 1, "at": "q = (1/19, 0, 0)", "equivalent_wavevectors": 6, "frequency_cm-1": 15, "speed_km_per_s": 3.0, "lifetime_ps": 250, "percent_of_heat": 5.8}, {"branch": 3, "at": "q = (1/19, 0, 0)", "equivalent_wavevectors": 6, "frequency_cm-1": 32, "speed_km_per_s": 5.9, "lifetime_ps": 46, "percent_of_heat": 4.3}, {"branch": 2, "at": "q = (1/19, 0, 1/3)", "equivalent_wavevectors": 6, "frequency_cm-1": 28, "speed_km_per_s": 3.5, "lifetime_ps": 71, "percent_of_heat": 2.3}, {"branch": 2, "at": "q = (1/19, 1/19, 1/3)", "equivalent_wavevectors": 12, "frequency_cm-1": 37, "speed_km_per_s": 3.2, "lifetime_ps": 51, "percent_of_heat": 2.2}, {"branch": 1, "at": "q = (0, 1/19, 1/3)", "equivalent_wavevectors": 6, "frequency_cm-1": 21, "speed_km_per_s": 2.5, "lifetime_ps": 120, "percent_of_heat": 1.9}, {"branch": 3, "at": "q = (0, 0, 1/3)", "equivalent_wavevectors": 2, "frequency_cm-1": 37, "speed_km_per_s": 6.0, "lifetime_ps": 45, "percent_of_heat": 1.9}, {"branch": 2, "at": "q = (0, 0, 1/3)", "equivalent_wavevectors": 2, "frequency_cm-1": 17, "speed_km_per_s": 2.8, "lifetime_ps": 190, "percent_of_heat": 1.7}], "heat_capacity_weighted_anharmonic_linewidth_percent_of_frequency": 3.2, "cubic_forces_at_classical_thermal_displacements_percent_of_harmonic": 24, "four_phonon_percent_of_heat_carrying_phonons_scattering": 24, "tunnelling_percent_of_conductivity": 2}, "structure": {"cell": {"a": 3.774, "c": 18.503}, "sites": [["Cu", "3a", 0, 0, 0], ["Si", "3a", 0, 0, 0.4824], ["As", "3a", 0, 0, 0.8708], ["S", "3a", 0, 0, 0.3686]], "relaxed_in": "r²SCAN", "starting_structure": "a guess, made by putting other elements into another crystal's structure, and relaxing or resizing it with learned potentials"}, "ground_state": {"method": "r²SCAN", "program": "dft", "energy_above_hull_meV_per_atom": 0, "magnetic_order": "none"}, "notes_on_the_results": {"notes": ["The conductivity would be 33% higher without four-phonon scattering, and unchanged in the relaxation-time approximation.", "Our own correction for the longest sound waves, which phono3py's mesh samples poorly, gives 13% of the conductivity.", "By the fitted force constants, the lowest optical mode at Γ is 77 cm⁻¹, moving the atoms mostly perpendicular to c, with 41% of its kinetic energy on Cu, 36% on As, 12% on Si and 11% on S; and the lowest mode of the waves that double the cell, at q = (0, 0, 3/2), is 56 cm⁻¹, moving the atoms mostly perpendicular to c, with 45% of its kinetic energy on Cu, 25% on As, 19% on S and 11% on Si.", "A separate calculation of its harmonic spectrum, by frozen waves, found no imaginary mode at its own wavevectors."]}, "run_times": {"this_property": ["Drawing of randomly displaced supercells: 1 s on 4 vCPUs (AMD EPYC).", "r²SCAN single point, 152 runs: from 8 s (16 atoms, 4×4×4 k-mesh) to 56 s (32 atoms, 90 k-points) on 16 vCPUs, summing to 46 min.", "r²SCAN single point, 2 runs (16 atoms, 49 k-points): 25 to 33 s each on 4 vCPUs (AMD EPYC).", "r²SCAN DFPT permittivity and Born charges with their ground state (4 atoms, 500 k-points, further k-points of its own for the field's response): 22 s on 16 vCPUs (AMD EPYC).", "phono3py and FourPhonon, phonon Boltzmann transport with three-phonon scattering and randomly sampled four-phonon processes, after a fit of force constants to given forces (4 atoms, 3,249 three-phonon q-points): 2.2 min on 16 vCPUs (Intel Xeon).", "Together these used 13 vCPU-hours."]}}